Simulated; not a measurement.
{"material": "P4/nmm Bi₂OS₂(001) on R-3m Ba₃Nb₂O₈(01-12)", "family": "junctions of semiconductors and insulators", "design": {"substrate": "Ba3Nb2O8", "film": "Bi2OS2", "fit": 1}, "method": "One abrupt interface between two stoichiometric slabs in vacuum, at 0 K, with the film strained to the substrate. Indices are on the axes of each space group's standard setting. Each crystal was relaxed beforehand in r²SCAN+rVV10 in VASP. The learned potential PET-MAD ranked its faces and endings, and with D3 chose the arrangement, and but for magnetic metals and some other magnets set the film's thinning and inner displacements and each slab's far face, which DFT holds as they are. r²SCAN+rVV10 in our DFT code (PAW, 480 eV, dipole correction) relaxed up to 6 Å on each side of the interface, and the same atoms of each slab alone, for up to three pairs of endings. The values are those of the pair with the highest work of separation less the cost of its two cuts, which is the potential's less what the bare slabs gain in DFT. Band edges are those of the unstrained bulk crystals in HSE06, plus any spin–orbit shift, lined up by the atoms' potentials in each slab's middle, and followed to the interface along any field there. The spin–orbit shifts of Bi₂OS₂ are HSE06's own, on that build. They're how far the whole zone's edges move, against the mean potential, when the coupling is turned on. The spin–orbit shifts of Ba₃Nb₂O₈ are from r²SCAN in VASP.", "check_against_measurements": {"summary": "The valence offsets were compared with published measurements on 103 pairs, whatever face was measured, and the conduction offsets on 40, many of them derived from measured gaps. They were 0.91 and 0.93 eV off (root mean square). Half of the valence offsets were within 0.38 eV, but 19 missed by over 1 eV, and the worst by 3.9 eV. Sorted afterwards, those with a face that is said to be made neutral by a partly filled plane, or with a warning of a field, did no better than predicting no change, and those with a gap of over 6 eV were about 1.2 eV off. The work and the dipole are unchecked. About a fifth of the library was added after this comparison: most of its magnets, ordered alloys and semimetals, every crystal of over 24 atoms, and those with Pr, Nd or a noble gas.", "properties": {"valence offset": {"bar": "missed, with a mean error in a change of 0.92 eV, against a bar of 0.35 and 1.76 for predicting no change", "least_change_taken_as_resolved": "0.95 eV"}, "conduction offset": {"bar": "missed, with a mean error in a change of 0.70 eV, against a bar of 0.35 and 1.42 for predicting no change", "least_change_taken_as_resolved": "0.95 eV"}}}, "known_limit": "Our DFT code often warns that a k-mesh, which is shifted off Γ, lacks the crystal's symmetry. For 107 bulk crystals with that warning, the HSE06 gaps were within 0.1 eV of VASP's. Its effect on the slabs is untested.", "warnings": ["Nothing tests how far the two crystals would react in time, or whether this interface could be grown. Other faces, endings or oxygen contents can give very different values."], "caution": "Some of these results are doubtful; see the notes after them.", "substrate": {"formula": "Ba3Nb2O8", "space_group": "R-3m", "lattice_lengths_A": [6.006, 6.006, 21.349], "face": "(01-12)", "cells_in_the_ending": 1, "outer_planes_before_relaxing": "O, BaO at 0.4 Å, Nb at 1.3 Å, BaO₂ at 2.1 Å", "on_the_relaxed_bare_face": "each element's outermost atom lies at a depth of 0.0 Å for O, 0.6 Å for Ba and 1.3 Å for Nb", "hse06_gap_eV": 6.19, "r2scan_rvv10_gap_without_spin_orbit_coupling_eV": 5.24, "spin_orbit_coupling_included": true, "bare_ionisation_energy_eV": 6.84, "bare_electron_affinity_eV": 0.65}, "film": {"formula": "Bi2OS2", "space_group": "P4/nmm", "lattice_lengths_A": [3.951, 3.951, 13.92], "face": "(001)", "cells_in_the_ending": 1, "outer_planes_before_relaxing": "S, Bi at 0.4 Å, S at 2.9 Å", "on_the_relaxed_bare_face": "each element's outermost atom lies at a depth of 0.0 Å for S, 0.3 Å for Bi and 5.4 Å for O", "note": "The lattice lengths are the unstrained crystal's, and the bare levels the strained film's.", "hse06_gap_eV": 0.66, "r2scan_rvv10_gap_without_spin_orbit_coupling_eV": 1.16, "spin_orbit_coupling_included": true, "bare_ionisation_energy_eV": 5.42, "bare_electron_affinity_eV": 4.75}, "fit": "6 cells of Bi₂OS₂(001) on 2 of Ba₃Nb₂O₈(01-12), with [100] along [01-1-1], in 95.1 Å² and 224 atoms; the film is strained by +1.4% and +0.2% in the plane and −0.4% along its normal", "values": {"valence_offset_eV": 2.35, "conduction_offset_eV": -3.18, "work_of_separation_J_per_m2": 0.45, "shortest_distance_across_A": 2.54, "interface_dipole_eV": 0.93, "alignment": "straddling (type I), with the lower conduction edge in Bi₂OS₂ and the higher valence edge in Bi₂OS₂"}, "standard_errors": {}, "definitions": {"valence_offset_eV": "The film's valence edge less the substrate's.", "conduction_offset_eV": "The film's conduction edge less the substrate's.", "work_of_separation_J_per_m2": "The energy to part the interface into two relaxed slabs, with the film still strained.", "shortest_distance_across_A": "The shortest distance between an atom of the substrate and one of the film.", "interface_dipole_eV": "How far joining raises the film's levels against the substrate's, from where a common vacuum level puts them."}, "search": ["the learned potential PET-MAD, with D3's dispersion, relaxed 32 placings, and has a work of separation of 0.46 J/m² for this one", "Ba₃Nb₂O₈ ends, before relaxing and in one cell of its face, in O, BaO at 0.4 Å, Nb at 1.3 Å, BaO₂ at 2.1 Å", "Bi₂OS₂ ends, before relaxing and in one cell of its face, in S, Bi at 0.4 Å, S at 2.9 Å"], "other_endings": [], "bonding": "shortest distance across 2.54 Å (Bi–O, the film's atom first); contacts within 1.17 times their covalent radii and 0.7 Å of both atoms' shortest: S–Ba 4.2 per nm² at 3.16–3.65 Å, Bi–Ba 1.1 per nm² at 3.45 Å", "structure": {"cell_A": [[0.0, 7.916, 0.0], [-12.012, 0.0, 0.0], [0.0, 0.0, 60.48]], "symbols": "O Ba O Nb O O Ba O O Nb O Ba O O Ba O Nb O O Ba O O Nb O Ba O O Ba O Nb O O Ba O O Nb O Ba O O Ba O Nb O O Ba O O Nb O Ba O O Ba O Nb O O Ba O O Nb O Ba O O Ba O Nb O O Ba O O Nb O Ba O O Ba O Nb O O Ba O O Nb O Ba O O Ba O Nb O O Ba O O Nb O Ba O S Bi S Bi O O Bi S Bi S S Bi S Bi O O Bi S Bi S S Bi S Bi O O Bi S Bi S S Bi S Bi O O Bi S Bi S S Bi S Bi O O Bi S Bi S S Bi S Bi O O Bi S Bi S S Bi S Bi O O Bi S Bi S S Bi S Bi O O Bi S Bi S S Bi S Bi O O Bi S Bi S S Bi S Bi O O Bi S Bi S S Bi S Bi O O Bi S Bi S S Bi S Bi O O Bi S Bi S", "substrate_atoms": 104, "positions_from_the_learned_potential_A": [[-6.55, 5.89, 7.5], [-2.87, 4.95, 8.08], [-0.54, 0.85, 8.47], [-6.05, 7.05, 8.84], [-4.35, 3.4, 9.67], [-1.54, 3.59, 9.8], [-2.75, 1.13, 9.95], [-1.22, 6.67, 10.25], [-4.22, 6.82, 9.3], [-5.92, 3.26, 10.65], [-6.07, 1.65, 11.55], [-2.98, 5.16, 11.69], [-5.77, 4.55, 11.97], [-3.07, 7.82, 12.3], [-6.01, 7.22, 12.66], [-2.96, 2.88, 12.86], [-3.0, 1.22, 13.62], [-1.5, 5.68, 14.34], [-4.51, 5.68, 14.34], [-6.01, 3.36, 14.51], [-4.51, 1.04, 14.68], [-1.5, 1.04, 14.68], [-3.0, 5.5, 15.39], [-3.0, 3.85, 16.2], [-0.0, 7.45, 16.37], [-3.0, 6.83, 16.68], [-6.01, 2.17, 17.01], [-3.0, 1.55, 17.32], [-0.0, 5.15, 17.49], [-6.01, 3.49, 18.3], [-4.5, 0.05, 19.01], [-1.51, 0.05, 19.01], [-3.0, 5.64, 19.18], [-1.51, 3.31, 19.36], [-4.5, 3.31, 19.36], [-6.01, 7.78, 20.07], [-5.99, 6.11, 20.83], [-2.97, 1.77, 21.11], [-5.93, 1.2, 21.39], [-3.14, 4.48, 21.69], [-6.05, 3.85, 21.96], [-3.34, 7.42, 22.4], [-3.1, 5.71, 23.09], [-1.78, 2.3, 23.55], [-4.6, 2.06, 24.69], [-5.92, 7.86, 23.72], [-4.63, 5.37, 24.08], [-1.42, 5.57, 23.85], [-2.76, 2.04, 25.12], [-2.07, 0.44, 25.67], [-11.83, 4.26, 25.52], [-2.17, 3.42, 26.2], [-0.55, 5.89, 7.5], [-8.88, 4.95, 8.08], [-6.55, 0.85, 8.47], [-0.05, 7.05, 8.84], [-10.35, 3.4, 9.67], [-7.54, 3.59, 9.8], [-8.75, 1.13, 9.95], [-7.22, 6.67, 10.25], [-10.22, 6.82, 9.3], [-11.93, 3.26, 10.65], [-0.06, 1.65, 11.55], [-8.99, 5.16, 11.69], [-11.78, 4.55, 11.97], [-9.08, 7.82, 12.3], [-0.0, 7.22, 12.66], [-8.97, 2.88, 12.86], [-9.01, 1.22, 13.62], [-7.5, 5.68, 14.34], [-10.52, 5.68, 14.34], [-12.01, 3.36, 14.51], [-10.52, 1.04, 14.68], [-7.5, 1.04, 14.68], [-9.01, 5.5, 15.39], [-9.01, 3.85, 16.2], [-6.01, 7.45, 16.37], [-9.01, 6.83, 16.68], [-12.01, 2.17, 17.01], [-9.01, 1.55, 17.32], [-6.01, 5.15, 17.49], [-12.01, 3.49, 18.3], [-10.5, 0.05, 19.01], [-7.51, 0.05, 19.01], [-9.01, 5.64, 19.18], [-7.51, 3.31, 19.36], [-10.5, 3.31, 19.36], [-12.01, 7.78, 20.07], [-0.04, 6.07, 20.72], [-9.06, 1.83, 21.08], [-0.03, 1.13, 21.42], [-8.87, 4.46, 21.68], [-0.1, 3.87, 21.98], [-8.82, 7.4, 22.03], [-8.97, 5.81, 22.94], [-7.54, 2.14, 23.89], [-10.59, 2.4, 23.64], [-0.07, 0.04, 23.95], [-10.64, 5.67, 23.73], [-7.44, 5.6, 23.97], [-9.18, 2.0, 24.8], [-9.62, 0.34, 25.41], [-6.29, 3.96, 25.57], [-9.24, 3.38, 26.04], [-5.65, 7.69, 52.98], [-7.68, 1.75, 52.68], [-7.66, 1.74, 50.19], [-5.66, 7.68, 48.88], [-7.66, 7.68, 47.63], [-5.66, 1.74, 47.63], [-7.66, 1.74, 46.38], [-5.66, 7.68, 45.04], [-5.66, 7.68, 42.54], [-7.66, 1.74, 42.2], [-5.66, 7.68, 39.2], [-7.66, 1.74, 38.86], [-7.66, 1.74, 36.36], [-5.66, 7.68, 35.01], [-7.66, 7.68, 33.77], [-5.66, 1.74, 33.76], [-7.66, 1.74, 32.52], [-5.68, 7.66, 31.19], [-5.66, 7.67, 28.72], [-7.51, 1.77, 28.28], [-1.65, 7.69, 52.98], [-3.67, 1.75, 52.68], [-3.66, 1.74, 50.19], [-1.66, 7.68, 48.88], [-3.66, 7.68, 47.63], [-1.66, 1.74, 47.63], [-3.66, 1.74, 46.38], [-1.66, 7.68, 45.04], [-1.66, 7.68, 42.54], [-3.66, 1.74, 42.2], [-1.66, 7.68, 39.2], [-3.66, 1.74, 38.86], [-3.66, 1.74, 36.36], [-1.66, 7.68, 35.01], [-3.66, 7.68, 33.77], [-1.66, 1.74, 33.76], [-3.66, 1.74, 32.52], [-1.63, 7.69, 31.1], [-1.67, 7.72, 28.58], [-3.66, 1.75, 28.49], [-9.65, 7.69, 52.98], [-11.68, 1.75, 52.68], [-11.67, 1.74, 50.19], [-9.67, 7.68, 48.88], [-11.67, 7.68, 47.63], [-9.67, 1.74, 47.63], [-11.67, 1.74, 46.38], [-9.67, 7.68, 45.04], [-9.67, 7.68, 42.54], [-11.67, 1.74, 42.2], [-9.67, 7.68, 39.2], [-11.67, 1.74, 38.86], [-11.67, 1.74, 36.36], [-9.67, 7.68, 35.01], [-11.67, 7.68, 33.77], [-9.67, 1.74, 33.76], [-11.67, 1.74, 32.52], [-9.65, 7.7, 31.04], [-9.68, 7.73, 28.52], [-11.61, 1.78, 28.19], [-5.65, 3.73, 52.98], [-7.68, 5.7, 52.68], [-7.66, 5.7, 50.19], [-5.66, 3.72, 48.88], [-7.66, 3.72, 47.63], [-5.66, 5.7, 47.63], [-7.66, 5.7, 46.38], [-5.66, 3.72, 45.04], [-5.66, 3.72, 42.54], [-7.66, 5.7, 42.2], [-5.66, 3.72, 39.2], [-7.66, 5.7, 38.86], [-7.66, 5.7, 36.36], [-5.66, 3.72, 35.01], [-7.66, 3.72, 33.77], [-5.66, 5.7, 33.76], [-7.66, 5.7, 32.52], [-5.67, 3.73, 31.35], [-5.59, 3.73, 28.93], [-7.54, 5.67, 28.27], [-1.65, 3.73, 52.98], [-3.67, 5.7, 52.68], [-3.66, 5.7, 50.19], [-1.66, 3.72, 48.88], [-3.66, 3.72, 47.63], [-1.66, 5.7, 47.63], [-3.66, 5.7, 46.38], [-1.66, 3.72, 45.04], [-1.66, 3.72, 42.54], [-3.66, 5.7, 42.2], [-1.66, 3.72, 39.2], [-3.66, 5.7, 38.86], [-3.66, 5.7, 36.36], [-1.66, 3.72, 35.01], [-3.66, 3.72, 33.77], [-1.66, 5.7, 33.76], [-3.66, 5.7, 32.52], [-1.67, 3.72, 31.25], [-1.75, 3.71, 28.7], [-3.64, 5.69, 28.36], [-9.65, 3.73, 52.98], [-11.68, 5.7, 52.68], [-11.67, 5.7, 50.19], [-9.67, 3.72, 48.88], [-11.67, 3.72, 47.63], [-9.67, 5.7, 47.63], [-11.67, 5.7, 46.38], [-9.67, 3.72, 45.04], [-9.67, 3.72, 42.54], [-11.67, 5.7, 42.2], [-9.67, 3.72, 39.2], [-11.67, 5.7, 38.86], [-11.67, 5.7, 36.36], [-9.67, 3.72, 35.01], [-11.67, 3.72, 33.77], [-9.67, 5.7, 33.76], [-11.67, 5.7, 32.52], [-9.63, 3.71, 31.2], [-9.59, 3.69, 28.68], [-11.59, 5.72, 28.32]], "relaxed_positions_A": [[-6.55, 5.89, 7.5], [-2.87, 4.95, 8.08], [-0.54, 0.85, 8.47], [-6.05, 7.05, 8.84], [-4.35, 3.4, 9.67], [-1.54, 3.59, 9.8], [-2.75, 1.13, 9.95], [-1.22, 6.67, 10.25], [-4.22, 6.82, 9.3], [-5.92, 3.26, 10.65], [-6.07, 1.65, 11.55], [-2.98, 5.16, 11.69], [-5.77, 4.55, 11.97], [-3.07, 7.82, 12.3], [-6.01, 7.22, 12.66], [-2.96, 2.88, 12.86], [-3.0, 1.22, 13.62], [-1.5, 5.68, 14.34], [-4.51, 5.68, 14.34], [-6.01, 3.36, 14.51], [-4.51, 1.04, 14.68], [-1.5, 1.04, 14.68], [-3.0, 5.5, 15.39], [-3.0, 3.85, 16.2], [0.0, 7.45, 16.37], [-3.0, 6.83, 16.68], [-6.01, 2.17, 17.01], [-3.0, 1.55, 17.32], [0.0, 5.15, 17.49], [-6.01, 3.49, 18.3], [-4.5, 0.05, 19.01], [-1.51, 0.05, 19.01], [-3.0, 5.64, 19.18], [-1.51, 3.31, 19.36], [-4.5, 3.31, 19.36], [-6.01, 7.78, 20.07], [-6.0, 6.11, 20.82], [-2.98, 1.76, 21.11], [-5.93, 1.19, 21.39], [-3.13, 4.46, 21.7], [-6.05, 3.85, 21.96], [-3.33, 7.39, 22.39], [-3.1, 5.69, 23.09], [-1.79, 2.29, 23.56], [-4.61, 2.03, 24.72], [-5.94, 7.86, 23.73], [-4.63, 5.36, 24.08], [-1.43, 5.55, 23.86], [-2.76, 2.02, 25.12], [-2.06, 0.43, 25.7], [-11.83, 4.24, 25.52], [-2.17, 3.41, 26.21], [-0.55, 5.89, 7.5], [-8.88, 4.95, 8.08], [-6.55, 0.85, 8.47], [-0.05, 7.05, 8.84], [-10.35, 3.4, 9.67], [-7.54, 3.59, 9.8], [-8.75, 1.13, 9.95], [-7.22, 6.67, 10.25], [-10.22, 6.82, 9.3], [-11.93, 3.26, 10.65], [-0.06, 1.65, 11.55], [-8.99, 5.16, 11.69], [-11.78, 4.55, 11.97], [-9.08, 7.82, 12.3], [-0.0, 7.22, 12.66], [-8.97, 2.88, 12.86], [-9.01, 1.22, 13.62], [-7.5, 5.68, 14.34], [-10.52, 5.68, 14.34], [-12.01, 3.36, 14.51], [-10.52, 1.04, 14.68], [-7.5, 1.04, 14.68], [-9.01, 5.5, 15.39], [-9.01, 3.85, 16.2], [-6.01, 7.45, 16.37], [-9.01, 6.83, 16.68], [-12.01, 2.17, 17.01], [-9.01, 1.55, 17.32], [-6.01, 5.15, 17.49], [-12.01, 3.49, 18.3], [-10.5, 0.05, 19.01], [-7.51, 0.05, 19.01], [-9.01, 5.64, 19.18], [-7.51, 3.31, 19.36], [-10.5, 3.31, 19.36], [-12.01, 7.78, 20.07], [-0.04, 6.08, 20.74], [-9.06, 1.83, 21.07], [-0.04, 1.14, 21.41], [-8.88, 4.44, 21.69], [-0.12, 3.87, 21.98], [-8.84, 7.38, 22.02], [-8.98, 5.8, 22.94], [-7.55, 2.15, 23.86], [-10.59, 2.39, 23.64], [-0.07, 0.02, 23.93], [-10.64, 5.65, 23.74], [-7.45, 5.59, 23.97], [-9.18, 1.99, 24.79], [-9.58, 0.33, 25.4], [-6.31, 3.95, 25.56], [-9.23, 3.36, 26.03], [-5.64, 7.68, 52.98], [-7.66, 1.74, 52.68], [-7.65, 1.73, 50.19], [-5.65, 7.67, 48.88], [-7.65, 7.67, 47.63], [-5.65, 1.73, 47.63], [-7.65, 1.73, 46.39], [-5.65, 7.67, 45.04], [-5.65, 7.67, 42.54], [-7.65, 1.73, 42.2], [-5.65, 7.67, 39.2], [-7.65, 1.73, 38.86], [-7.65, 1.73, 36.36], [-5.65, 7.67, 35.01], [-7.65, 7.67, 33.77], [-5.65, 1.73, 33.76], [-7.65, 1.73, 32.52], [-5.67, 7.65, 31.18], [-5.64, 7.64, 28.72], [-7.48, 1.8, 28.27], [-1.63, 7.68, 52.98], [-3.66, 1.74, 52.68], [-3.65, 1.73, 50.19], [-1.65, 7.67, 48.88], [-3.65, 7.67, 47.63], [-1.65, 1.73, 47.63], [-3.65, 1.73, 46.39], [-1.65, 7.67, 45.04], [-1.65, 7.67, 42.54], [-3.65, 1.73, 42.2], [-1.65, 7.67, 39.2], [-3.65, 1.73, 38.86], [-3.65, 1.73, 36.36], [-1.65, 7.67, 35.01], [-3.65, 7.67, 33.77], [-1.65, 1.73, 33.76], [-3.65, 1.73, 32.52], [-1.63, 7.67, 31.09], [-1.66, 7.7, 28.56], [-3.64, 1.76, 28.51], [-9.64, 7.68, 52.98], [-11.67, 1.74, 52.68], [-11.66, 1.73, 50.19], [-9.65, 7.67, 48.88], [-11.65, 7.67, 47.63], [-9.65, 1.73, 47.63], [-11.66, 1.73, 46.39], [-9.65, 7.67, 45.04], [-9.65, 7.67, 42.54], [-11.66, 1.73, 42.2], [-9.65, 7.67, 39.2], [-11.65, 1.73, 38.86], [-11.65, 1.73, 36.36], [-9.65, 7.67, 35.01], [-11.65, 7.67, 33.77], [-9.65, 1.73, 33.76], [-11.66, 1.73, 32.52], [-9.64, 7.69, 31.03], [-9.66, 7.71, 28.5], [-11.58, 1.8, 28.16], [-5.64, 3.72, 52.98], [-7.66, 5.69, 52.68], [-7.65, 5.69, 50.19], [-5.65, 3.71, 48.88], [-7.65, 3.71, 47.63], [-5.65, 5.69, 47.63], [-7.65, 5.69, 46.39], [-5.65, 3.71, 45.04], [-5.65, 3.71, 42.54], [-7.65, 5.69, 42.2], [-5.65, 3.71, 39.2], [-7.65, 5.69, 38.86], [-7.65, 5.69, 36.36], [-5.65, 3.71, 35.01], [-7.65, 3.71, 33.77], [-5.65, 5.69, 33.76], [-7.65, 5.69, 32.52], [-5.66, 3.72, 31.34], [-5.57, 3.71, 28.93], [-7.52, 5.69, 28.24], [-1.63, 3.72, 52.98], [-3.66, 5.69, 52.68], [-3.65, 5.69, 50.19], [-1.65, 3.71, 48.88], [-3.65, 3.71, 47.63], [-1.65, 5.69, 47.63], [-3.65, 5.69, 46.39], [-1.65, 3.71, 45.04], [-1.65, 3.71, 42.54], [-3.65, 5.69, 42.2], [-1.65, 3.71, 39.2], [-3.65, 5.69, 38.86], [-3.65, 5.69, 36.36], [-1.65, 3.71, 35.01], [-3.65, 3.71, 33.77], [-1.65, 5.69, 33.76], [-3.65, 5.69, 32.52], [-1.67, 3.71, 31.24], [-1.74, 3.69, 28.69], [-3.62, 5.72, 28.32], [-9.64, 3.72, 52.98], [-11.67, 5.69, 52.68], [-11.66, 5.69, 50.19], [-9.65, 3.71, 48.88], [-11.65, 3.71, 47.63], [-9.65, 5.69, 47.63], [-11.66, 5.69, 46.39], [-9.65, 3.71, 45.04], [-9.65, 3.71, 42.54], [-11.66, 5.69, 42.2], [-9.65, 3.71, 39.2], [-11.65, 5.69, 38.86], [-11.65, 5.69, 36.36], [-9.65, 3.71, 35.01], [-11.65, 3.71, 33.77], [-9.65, 5.69, 33.76], [-11.66, 5.69, 32.52], [-9.62, 3.7, 31.19], [-9.56, 3.68, 28.65], [-11.58, 5.76, 28.29]], "largest_force_eV_per_A": 0.046}, "notes_on_the_results": {"warnings": ["The comparison with measurements had no search of the whole zone, and took every spin–orbit shift from r²SCAN, so it doesn't test how the edges of Bi₂OS₂ are found here."]}, "run_times": ["structure search with the learned potential PET-MAD and D3 (224 atoms): 563 s on 16 vCPUs (AMD EPYC).", "r²SCAN+rVV10 potentials and edges of a bulk crystal in our DFT code, 2 runs (10 to 13 atoms): 5 to 6 s each on 16 vCPUs (AMD EPYC).", "HSE06 band edges of a bulk crystal in our DFT code, 2 runs (10 to 13 atoms): 9 to 11 s each on 16 vCPUs (AMD EPYC).", "r²SCAN+rVV10 relaxation of a slab in our DFT code, 3 runs (104 to 224 atoms): 83 to 653 s each on 16 vCPUs (Intel Xeon).", "r²SCAN+rVV10 single point of a slab in our DFT code (224 atoms): 261 s on 60 vCPUs (AMD EPYC).", "r²SCAN+rVV10 single point of a slab in our DFT code, 2 runs (104 to 120 atoms): 144 to 217 s each on 16 vCPUs (Intel Xeon).", "HSE06 band edges of Ba₃Nb₂O₈, at listed points and over the zone, in our DFT code (13 atoms): 20 s on 16 vCPUs (AMD EPYC).", "HSE06 band edges of Bi₂OS₂, at listed points and over the zone, in our DFT code (10 atoms): 23 s on 16 vCPUs (Intel Xeon).", "HSE06 band edges of Bi₂OS₂ over the zone, without and with spin–orbit coupling, each started from r²SCAN, in our DFT code (10 atoms): 63 s on 16 vCPUs (Intel Xeon)."]}